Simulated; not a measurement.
{"series": "Competing phases: perovskite CaTiO₃ with 2 M for Ca and 2 Nb for Ti in 8 formula units, with its cations in a quasi-random order, stress-free", "what_changes": "M", "about": "These values are gathered from the members' own records, and the series may have further members that aren't given here. A pair of members is compared in the methods that have both. The methods disagree on it if two put it in opposite orders, each by more than any stated margin, and it's otherwise too close to tell if one is within that margin. Signs are counted likewise. A percentage is null where the mean size is within the margin. Agreement between methods doesn't show that they're right.", "quantities": [{"quantity": "its energy over the compounds into which it could split, in meV per formula unit", "methods_and_checks": ["DFT in VASP at 0 K, in small ordered cells, from structures that the learned potential PET-MAD proposed. Each functional has its own relaxations, but for HSE06, which is on the r²SCAN+rVV10 structures. For such cells it has no check against measurements. A doped cell is one arrangement in one shape of cell, either of which can decide the sign of a change."], "members": [{"member": "K", "note": "As the cell repeats, its added K and Nb atoms form endless rows of sites under 4 Å apart. ", "r²SCAN+rVV10": 112.2, "PBEsol": 105.8, "LDA": 117.5, "HSE06": 104.7}, {"member": "Na", "note": "As the cell repeats, its added Na and Nb atoms form endless rows of sites under 4 Å apart. ", "r²SCAN+rVV10": 33.3, "PBEsol": 29.9, "LDA": 31.2, "HSE06": 30.0}], "agreement": {"margin": 1.5, "all methods": {"on_each_member's_sign": {"agree": 2, "disagree": 0}, "on_each_pair's_order": {"agree": 1, "disagree": 0}}, "PBEsol against r²SCAN+rVV10": {"on_each_member's_sign": {"agree": 2, "disagree": 0}, "on_each_pair's_order": {"agree": 1, "disagree": 0}, "mean_difference": -4.9, "mean_absolute_difference_as_percent_of_the_mean_size": 6.7, "mean_absolute_difference_in_changes_between_members_as_percent_of_their_mean_size": 3.8}, "LDA against r²SCAN+rVV10": {"on_each_member's_sign": {"agree": 2, "disagree": 0}, "on_each_pair's_order": {"agree": 1, "disagree": 0}, "mean_difference": 1.6, "mean_absolute_difference_as_percent_of_the_mean_size": 5.1, "mean_absolute_difference_in_changes_between_members_as_percent_of_their_mean_size": 9.4}, "HSE06 against r²SCAN+rVV10": {"on_each_member's_sign": {"agree": 2, "disagree": 0}, "on_each_pair's_order": {"agree": 1, "disagree": 0}, "mean_difference": -5.4, "mean_absolute_difference_as_percent_of_the_mean_size": 7.4, "mean_absolute_difference_in_changes_between_members_as_percent_of_their_mean_size": 5.3}}}]}